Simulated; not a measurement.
{"series": "The (110) films of Al3Sc (L12) with both faces ending in Al", "what_changes": "the thickness", "about": "These values are gathered from the members' own records, and the series may have further members that aren't given here. A pair of members is compared in the methods that have both. The methods disagree on it if two put it in opposite orders, each by more than any stated margin, and it's otherwise too close to tell if one is within that margin. Signs are counted likewise. A percentage is null where the mean size is within the margin. Agreement between methods doesn't show that they're right.", "quantities": [{"quantity": "the ballistic conductance per area along [001], in 1/(fΩ m²)", "methods_and_checks": ["Plane-wave DFT in VASP, for perfect, free-standing cuts through the crystal, relaxed in r²SCAN in their shortest repeat, and scaled to each other method's lattice. Sizes are nominal. The ballistic conductance counts the open channels at 300 K, and isn't a resistivity. It hasn't been checked against measurements."], "members": [{"member": "0.43 nm, of Al5Sc", "note": "It has moments in r²SCAN, unlike the bulk in these runs. r²SCAN tends to overestimate a metal's moments, so they may be too large or spurious. The methods differ by over half on the largest moment, which is part of their spread.", "r²SCAN": 0.688, "PBEsol": 0.814, "RPBE": 0.774}, {"member": "0.72 nm, of Al8Sc2", "r²SCAN": 0.773, "PBEsol": 0.805, "RPBE": 0.759}, {"member": "1.30 nm, of Al14Sc4", "r²SCAN": 0.617, "PBEsol": 0.625, "RPBE": 0.607}, {"member": "1.88 nm, of Al20Sc6", "r²SCAN": 0.509, "PBEsol": 0.509, "RPBE": 0.509}, {"member": "3.03 nm, of Al32Sc10", "r²SCAN": 0.509, "PBEsol": 0.513, "RPBE": 0.511}], "agreement": {"margin": 0.02, "all methods": {"on_each_member's_sign": {"agree": 5, "disagree": 0}, "on_each_pair's_order": {"agree": 8, "disagree": 0, "too_close_to_tell": 2}}, "PBEsol against r²SCAN": {"on_each_member's_sign": {"agree": 5, "disagree": 0}, "on_each_pair's_order": {"agree": 8, "disagree": 0, "too_close_to_tell": 2}, "mean_difference": 0.034, "mean_absolute_difference_as_percent_of_the_mean_size": 5.5, "mean_absolute_difference_in_changes_between_members_as_percent_of_their_mean_size": 39.6}, "RPBE against r²SCAN": {"on_each_member's_sign": {"agree": 5, "disagree": 0}, "on_each_pair's_order": {"agree": 8, "disagree": 0, "too_close_to_tell": 2}, "mean_difference": 0.0128, "mean_absolute_difference_as_percent_of_the_mean_size": 3.6, "mean_absolute_difference_in_changes_between_members_as_percent_of_their_mean_size": 30.0}}}, {"quantity": "the ballistic conductance per area along [1-10], in 1/(fΩ m²)", "methods_and_checks": ["Plane-wave DFT in VASP, for perfect, free-standing cuts through the crystal, relaxed in r²SCAN in their shortest repeat, and scaled to each other method's lattice. Sizes are nominal. The ballistic conductance counts the open channels at 300 K, and isn't a resistivity. It hasn't been checked against measurements."], "members": [{"member": "0.43 nm, of Al5Sc", "note": "It has moments in r²SCAN, unlike the bulk in these runs. r²SCAN tends to overestimate a metal's moments, so they may be too large or spurious. The methods differ by over half on the largest moment, which is part of their spread.", "r²SCAN": 0.548, "PBEsol": 0.602, "RPBE": 0.584}, {"member": "0.72 nm, of Al8Sc2", "r²SCAN": 0.664, "PBEsol": 0.671, "RPBE": 0.668}, {"member": "1.30 nm, of Al14Sc4", "r²SCAN": 0.427, "PBEsol": 0.435, "RPBE": 0.427}, {"member": "1.88 nm, of Al20Sc6", "r²SCAN": 0.413, "PBEsol": 0.417, "RPBE": 0.43}, {"member": "3.03 nm, of Al32Sc10", "r²SCAN": 0.457, "PBEsol": 0.47, "RPBE": 0.451}], "agreement": {"margin": 0.02, "all methods": {"on_each_member's_sign": {"agree": 5, "disagree": 0}, "on_each_pair's_order": {"agree": 9, "disagree": 0, "too_close_to_tell": 1}}, "PBEsol against r²SCAN": {"on_each_member's_sign": {"agree": 5, "disagree": 0}, "on_each_pair's_order": {"agree": 9, "disagree": 0, "too_close_to_tell": 1}, "mean_difference": 0.0172, "mean_absolute_difference_as_percent_of_the_mean_size": 3.4, "mean_absolute_difference_in_changes_between_members_as_percent_of_their_mean_size": 17.0}, "RPBE against r²SCAN": {"on_each_member's_sign": {"agree": 5, "disagree": 0}, "on_each_pair's_order": {"agree": 9, "disagree": 0, "too_close_to_tell": 1}, "mean_difference": 0.0102, "mean_absolute_difference_as_percent_of_the_mean_size": 2.5, "mean_absolute_difference_in_changes_between_members_as_percent_of_their_mean_size": 16.2}}}, {"quantity": "the excess energy over the bulk and any surplus element, for the nominal surface, as a mean of both faces, in J/m²", "methods_and_checks": ["Plane-wave DFT in VASP, for perfect, free-standing cuts through the crystal, relaxed in r²SCAN in their shortest repeat, and scaled to each other method's lattice. Sizes are nominal. The ballistic conductance counts the open channels at 300 K, and isn't a resistivity. It hasn't been checked against measurements."], "members": [{"member": "0.43 nm, of Al5Sc", "note": "It has moments in r²SCAN, unlike the bulk in these runs. r²SCAN tends to overestimate a metal's moments, so they may be too large or spurious. The methods differ by over half on the largest moment, which is part of their spread.", "r²SCAN": 1.36, "PBEsol": 1.41, "RPBE": 1.15}, {"member": "0.72 nm, of Al8Sc2", "r²SCAN": 1.4, "PBEsol": 1.45, "RPBE": 1.18}, {"member": "1.30 nm, of Al14Sc4", "r²SCAN": 1.35, "PBEsol": 1.41, "RPBE": 1.14}, {"member": "1.88 nm, of Al20Sc6", "r²SCAN": 1.36, "PBEsol": 1.41, "RPBE": 1.14}, {"member": "3.03 nm, of Al32Sc10", "r²SCAN": 1.36, "PBEsol": 1.42, "RPBE": 1.14}], "agreement": {"margin": 0.03, "all methods": {"on_each_member's_sign": {"agree": 5, "disagree": 0}, "on_each_pair's_order": {"agree": 2, "disagree": 0, "too_close_to_tell": 8}}, "PBEsol against r²SCAN": {"on_each_member's_sign": {"agree": 5, "disagree": 0}, "on_each_pair's_order": {"agree": 3, "disagree": 0, "too_close_to_tell": 7}, "mean_difference": 0.054, "mean_absolute_difference_as_percent_of_the_mean_size": 4.0, "mean_absolute_difference_in_changes_between_members_as_percent_of_their_mean_size": null}, "RPBE against r²SCAN": {"on_each_member's_sign": {"agree": 5, "disagree": 0}, "on_each_pair's_order": {"agree": 3, "disagree": 0, "too_close_to_tell": 7}, "mean_difference": -0.216, "mean_absolute_difference_as_percent_of_the_mean_size": 15.8, "mean_absolute_difference_in_changes_between_members_as_percent_of_their_mean_size": null}}}]}